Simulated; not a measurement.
{"property": "local vibrational modes of a defect", "host": "wurtzite GaN", "formula": "GaN", "defect": "Fe on a site of Ga paired with an interstitial Be", "symbol": "Fe_Ga–Be_i", "charge": "+2", "space_group_of_the_host": "P6_3mc", "series": ["Local modes of an interstitial Be paired with another defect, in wurtzite GaN", "Local modes of Fe_Ga–Be_i in wurtzite GaN, by charge", "Local modes of Fe_Ga–Be_i(+2) across hosts"], "method": "Every value is calculated by DFT, and not measured, in the plane-wave PAW program VASP 6.6.1, and is in the meta-GGA r²SCAN unless it's under another method's name. The cell has 72 sites, on the lattice of r²SCAN in our DFT code, with one mean-value k-point, a cutoff of 500 eV and the PAW files Be, Fe_pv, Ga_d_GW and N_GW_new. Its charge has a uniform background, and its forces no correction for that. Each run began with a rough one in PBEsol, from neutral atoms, whose mismatch in charge can set off a BRMIX warning there. The form and spin that it starts from were the lowest at this charge in HSE06, in a search of many sites, shapes and spins in our DFT code, on an earlier build, in which this charge is stable for some Fermi levels. That leaves out states whose carrier spreads into the host's bands. Such a search misses a lower form in about 4% of cases. r²SCAN relaxed that start, and moved the light atom (Be#1) by ±0.02 Å along three axes. The other force constants began as the perfect supercell's in r²SCAN, with guessed springs for new bonds. Those that a local mode needs were then calculated, by further moves along it, until at least 95% of it lay along calculated moves. That analysis is by our own code. To compare methods, the screened hybrid HSE06 and the GGAs PBEsol and RPBE were each set to relax the defect in that cell, and to move it there along the highest of those modes, up to three (only the highest of a degenerate set), allowing for a small change in their shape. All keep that one lattice. Each method's own would change its values. There is no dispersion term, spin–orbit coupling, temperature or zero-point expansion of the lattice.", "lab_check": "For modes of heavier atoms, r²SCAN passed a check against 45 measured lines in semiconductors, with none in an oxide. It found no mode for one. Its harmonic values of the rest were 2.0% off on average and 9% at worst, and its changes between defects in one host were 8% off, with the right sign in 269 of the 270 that were over 3%. HSE06 was about 2% off, and PBEsol and RPBE 3 to 4% too low. Over both H and heavier atoms, 45 isotope shifts were 4.6% off. Most of the measured lines were read in abstracts, reviews and tables, and no mode in a gap of the host's bands was among them.", "known_error": "In 95 defects in oxides, nitrides and other crystals with wide gaps, a cell of about twice this size changed local modes by 0.5% on average and 2.6% at most, but for one that relaxed otherwise. A 2×2×2 k-mesh changed those of about 120 defects by 0.2% on average and 3% at most. Harder PAW files at 950 eV changed 115 defects' modes by 0.5% on average and 7% at most. Moving every atom changed three defects' by at most 0.2%. A mode near a band's edge can count as local in one cell and not in another, and one can be missed if it's weakly localised, above all in a gap, or if it lies mostly on a displaced neighbour. Under 1,000 cm⁻¹ HSE06's values, which come from its forces, are now and then rough. ", "definitions": "A local mode here lies outside the perfect crystal's phonon bands (over 1% above their top, or in a gap and 2.5% clear of them), and has at least 30% of its kinetic energy on the light atoms and their neighbours. The defect's other atoms may have modes of their own, which are given apart, and only where they were calculated and lie over 2% above the bands. The point group is that of the atoms within about 3 Å of the defect, to 0.05 Å. Modes that it makes degenerate are given as one, at their mean, since the cell's shape and its k-points can split them, and can lower the point group too. Wavenumbers are harmonic unless they're called anharmonic, and are for each element's commonest isotope. Whether a mode shows in infrared absorption or Raman scattering isn't calculated. A light atom's force constants and own wavenumbers are with every other atom held, along its three principal axes, and aren't lines of a spectrum. Its quartiles are those of the wavenumbers among which its kinetic energy along that axis is shared once all atoms move. Inside the host's bands these are rough, since they rest mostly on the perfect crystal's force constants, and are no sharp lines. A small v is a vacancy.", "structure_in_r²SCAN": {"shape": "One Fe lies on a 4-fold site of Ga, with 4 N at 1.95 to 2.09 Å. One Be lies between the sites, with 3 N at 1.66 to 1.68 Å and 6 Ga at 2.26 to 2.61 Å. Those two atoms are 3.73 Å apart.", "point_group": "Cs", "atoms_Å": {"Be#1": "0.000 0.000 0.000", "N#2": "-1.425 -0.824 0.209", "N#3": "1.435 -0.839 0.229", "N#4": "-0.013 1.665 0.226", "Ga#5": "1.745 1.011 1.011", "Ga#6": "-1.772 1.004 1.001", "Ga#7": "-0.015 -2.037 1.002", "Ga#8": "1.588 -0.939 -1.799", "Ga#9": "-0.026 1.862 -1.804", "Ga#10": "-1.639 -0.937 -1.806", "Fe#11": "-3.151 -1.811 0.855"}, "largest_force_left_eV/Å": 0.003}, "electrons_in_r²SCAN": {"net_spin_μB": 5, "moments_in_the_atoms'_spheres_μB": {"N#2": 0.08, "Fe#11": 3.91}, "least_gap_within_one_spin_at_the_k_point_eV": 2.16, "energies_of_other_net_spins_above_it_unrelaxed_eV": {"3 μB": 1.21, "7 μB": 3.54}}, "top_of_the_host's_phonon_bands_in_r²SCAN": "742 cm⁻¹, from the force constants of a perfect cell of 156 sites. Those lack the long-range field of the longest longitudinal optical waves, which may lie higher, or in a gap. Without that field a gap among the optical bands can also close, and a mode in it then isn't listed.", "local_modes": [{"r²SCAN_wavenumber_cm⁻¹": 845, "degeneracy": 1, "lies": "14% above the host's phonon bands", "shares_of_its_kinetic_energy": {"Be#1": 0.67, "N#2": 0.17, "N#3": 0.04, "N#4": 0.02}, "moves_for_a_longest_of_1": {"Be#1": "0.90 0.43 0.00", "N#2": "-0.35 -0.20 0.03", "N#3": "-0.18 0.04 -0.02", "N#4": "-0.06 -0.13 -0.02"}, "changes_of_bonds_with_those_moves": {"Be#1–N#2": 1.39, "Be#1–N#3": -0.73, "Be#1–N#4": -0.55, "Be#1–Ga#5": -0.93, "Be#1–Ga#6": 0.53, "Be#1–Ga#7": 0.41, "Be#1–Ga#8": -0.41, "Be#1–Ga#9": -0.31, "Be#1–Ga#10": 0.74}, "direction_of_Be#1's_move": "90° from the c axis", "isotopes_in_r²SCAN": [{"change": "¹⁵N in place of ¹⁴N at N#2", "wavenumber_cm⁻¹": 840, "shift_cm⁻¹": -4.5}], "by_method_cm⁻¹": {"r²SCAN": 845, "HSE06": 860, "PBEsol": 828, "RPBE": 841}, "methods'_range_as_%_of_their_mean": 3.7}, {"r²SCAN_wavenumber_cm⁻¹": 820, "degeneracy": 1, "lies": "10% above the host's phonon bands", "shares_of_its_kinetic_energy": {"Be#1": 0.62, "N#4": 0.11, "N#3": 0.1}, "moves_for_a_longest_of_1": {"Be#1": "0.43 -0.90 0.00", "N#2": "-0.01 0.09 0.00", "N#3": "-0.26 0.20 -0.03", "N#4": "-0.03 0.34 0.03"}, "changes_of_bonds_with_those_moves": {"Be#1–N#2": -0.11, "Be#1–N#3": -1.15, "Be#1–N#4": 1.24, "Be#1–Ga#6": 0.77, "Be#1–Ga#7": -0.85, "Be#1–Ga#8": -0.61, "Be#1–Ga#9": 0.67}, "direction_of_Be#1's_move": "90° from the c axis", "by_method_cm⁻¹": {"r²SCAN": 820, "HSE06": 835, "PBEsol": 807, "RPBE": 819}, "methods'_range_as_%_of_their_mean": 3.4}, {"r²SCAN_wavenumber_cm⁻¹": 483, "degeneracy": 1, "lies": "in the gap between the host's phonon bands, from 342 to 538 cm⁻¹", "shares_of_its_kinetic_energy": {"Be#1": 0.45, "N#2": 0.12, "N#4": 0.1, "N#3": 0.09, "Ga#6": 0.04, "Ga#5": 0.03, "Ga#7": 0.03}, "moves_for_a_longest_of_1": {"Be#1": "-0.01 0.01 1.00", "N#2": "-0.03 -0.01 0.42", "N#3": "0.02 0.00 0.36", "N#4": "0.00 0.05 0.37", "Ga#5": "-0.07 -0.04 -0.06", "Ga#6": "0.07 -0.04 -0.07", "Ga#7": "0.00 0.08 -0.06", "Ga#8": "0.04 -0.03 -0.05", "Ga#9": "0.00 0.05 -0.05", "Ga#10": "-0.04 -0.02 -0.05"}, "changes_of_bonds_with_those_moves": {"Be#1–Ga#5": -0.54, "Be#1–Ga#6": -0.55, "Be#1–Ga#7": -0.53, "Be#1–Ga#8": 0.78, "Be#1–Ga#9": 0.76, "Be#1–Ga#10": 0.76}, "direction_of_Be#1's_move": "1° from the c axis", "by_method_cm⁻¹": {"r²SCAN": 483, "HSE06": 482, "PBEsol": 467, "RPBE": 474}, "methods'_range_as_%_of_their_mean": 3.3}, {"r²SCAN_wavenumber_cm⁻¹": 456, "degeneracy": 1, "lies": "in the gap between the host's phonon bands, from 342 to 538 cm⁻¹", "shares_of_its_kinetic_energy": {"N#2": 0.38, "N#3": 0.21, "Be#1": 0.15, "N#4": 0.07, "Ga#5": 0.06, "Ga#6": 0.03, "Fe#11": 0.03}, "moves_for_a_longest_of_1": {"Be#1": "-0.75 -0.24 -0.02", "N#2": "-0.89 -0.43 0.16", "N#3": "-0.71 0.16 -0.12", "N#4": "-0.29 -0.33 -0.07", "Ga#5": "0.15 0.08 0.07", "Ga#6": "0.11 -0.04 -0.05", "Ga#7": "0.02 0.05 -0.02", "Ga#8": "0.03 -0.04 -0.02", "Ga#10": "0.05 0.03 0.03", "Fe#11": "0.12 0.06 -0.04"}, "changes_of_bonds_with_those_moves": {"Be#1–N#2": 0.24, "Be#1–N#3": -0.18, "Be#1–Ga#5": 0.88, "Be#1–Ga#6": -0.6, "Be#1–Ga#7": -0.27, "Be#1–Ga#8": 0.4, "Be#1–Ga#9": 0.16, "Be#1–Ga#10": -0.64}}, {"r²SCAN_wavenumber_cm⁻¹": 454, "degeneracy": 1, "lies": "in the gap between the host's phonon bands, from 342 to 538 cm⁻¹", "shares_of_its_kinetic_energy": {"N#4": 0.36, "N#3": 0.23, "Be#1": 0.15, "N#2": 0.07, "Ga#7": 0.06, "Ga#6": 0.04}, "moves_for_a_longest_of_1": {"Be#1": "-0.25 0.78 -0.03", "N#2": "0.00 0.42 -0.05", "N#3": "-0.56 0.56 -0.14", "N#4": "-0.10 0.98 0.15", "Ga#6": "0.10 -0.09 -0.06", "Ga#7": "0.02 -0.17 0.08", "Ga#8": "0.05 -0.01 -0.02", "Ga#9": "0.00 -0.06 0.03"}, "changes_of_bonds_with_those_moves": {"Be#1–N#3": -0.17, "Be#1–N#4": 0.23, "Be#1–Ga#5": -0.18, "Be#1–Ga#6": -0.67, "Be#1–Ga#7": 0.9, "Be#1–Ga#8": 0.47, "Be#1–Ga#9": -0.64, "Be#1–Ga#10": 0.12}}], "light_atoms_in_r²SCAN": [{"atom": "Be#1", "neighbours_Å": {"N#2": 1.659, "N#3": 1.678, "N#4": 1.681, "Ga#5": 2.256, "Ga#6": 2.269, "Ga#7": 2.27, "Ga#8": 2.577, "Ga#9": 2.593, "Ga#10": 2.612}, "principal_axes": [{"axis": "-0.90 -0.43 0.00", "force_constant_eV/Å²": 18.6, "own_wavenumber_cm⁻¹": 749, "quartiles_cm⁻¹": [610, 840, 840]}, {"axis": "-0.43 0.90 0.00", "force_constant_eV/Å²": 17.2, "own_wavenumber_cm⁻¹": 720, "quartiles_cm⁻¹": [590, 820, 820]}, {"axis": "0.00 0.00 1.00", "force_constant_eV/Å²": 8.23, "own_wavenumber_cm⁻¹": 498, "quartiles_cm⁻¹": [480, 480, 540]}]}], "bonds_by_method_Å": {"mean from Be#1 to N#2, N#3 and N#4": {"r²SCAN": 1.673, "HSE06": 1.672, "PBEsol": 1.683, "RPBE": 1.68}}, "host_crystal": {"primitive_cell_Å": ["3.1839 0.0000 0.0000", "-1.5920 2.7574 0.0000", "0.0000 0.0000 5.1846"], "supercell_matrices": {"72 sites": [[-2, 1, 1], [2, -1, 1], [3, 3, 1]]}}, "run_times": ["r²SCAN relaxation, force constants and local modes, in VASP, in the small cell (73 atoms): 7,239 s on 16 vCPUs (AMD EPYC).", "HSE06 relaxation and displacements, in VASP, in the small cell (73 atoms): 14,326 s on 32 vCPUs (AMD EPYC).", "PBEsol relaxation and displacements, in VASP, in the small cell (73 atoms): 1,069 s on 16 vCPUs (AMD EPYC).", "RPBE relaxation and displacements, in VASP, in the small cell (73 atoms): 1,170 s on 16 vCPUs (AMD EPYC).", "r²SCAN single point at another spin, in VASP, in the small cell, 2 runs (73 atoms): 216 to 573 s each on 16 vCPUs (AMD EPYC)."]}